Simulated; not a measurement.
{"material": "P6/mmm ThNi₂(10-11) on R-3c LaAlO₃(10-14)", "family": "metals on semiconductors and insulators", "design": {"substrate": "LaAlO3", "film": "ThNi2", "fit": 1}, "method": "One abrupt interface between two stoichiometric slabs in vacuum, at 0 K, with the film strained to the substrate. Indices are on the axes of each space group's standard setting. Each crystal was relaxed beforehand in r²SCAN+rVV10 in VASP. The learned potential PET-MAD ranked its faces and endings, and with D3 chose the arrangement, and but for magnetic metals and some other magnets set the film's thinning and inner displacements and each slab's far face, which DFT holds as they are. r²SCAN+rVV10 in our DFT code (PAW, 480 eV, dipole correction) relaxed up to 6 Å on each side of the interface, and the same atoms of each slab alone, for up to three pairs of endings. The values are those of the pair with the highest work of separation less the cost of its two cuts, which is the potential's less what the bare slabs gain in DFT. Band edges are those of the unstrained bulk crystals in HSE06, plus any spin–orbit shift from r²SCAN in VASP, lined up by the atoms' potentials in each slab's middle, and followed to the interface along any field there.", "check_against_measurements": {"summary": "The barriers were compared with published measurements on 249 pairs, whatever face was measured and with a pair's two barriers related by its measured gap, and were 0.45 eV off for electrons and 0.53 for holes (root mean square), with the largest misses on wide gaps. Their differences between two substrates under one metal beat predicting none, though for electrons only narrowly without the gaps of over 5 eV, but those between two metals on one substrate didn't: they were 0.44 eV off against 0.38, though 70% of those measured at 0.2 eV or more had the right sign. The works were compared with those of 62 pairs, mostly from liquid drops on ceramics or glass and then raised by 28% (the median by which the solid metals' calculated surface energies exceed their liquids' measured surface tensions), and were 0.76 J/m² too high on average, most of all on nitrides, SiC and diamond, and their differences were worse than predicting none (1.04 against 0.54 J/m²). The dipole is unchecked. Where two metals' barriers were calculated to differ by 0.65 eV or more, the measured difference was typically a third of that, so a ranking of metals is the calculation's, and may not hold in real contacts. The 25 electron barriers that were calculated at 0.6 eV or less, with 1.5 eV or more for holes, were 0.5 eV too low on average. About a fifth of the library was added after this comparison: most of its magnets, ordered alloys and semimetals, every crystal of over 24 atoms, and those with Pr, Nd or a noble gas. Eleven electron barriers with those metals, seven of them Cr's, were then 0.77 eV off, or 0.43 without Cr on BN, which was 2.2 eV too low. Three more were stopped unfinished.", "properties": {"electron barrier": {"bar": "missed, with an error in a change of substrate of 0.63 eV, against a bar of 0.40 and 1.31 for predicting no change", "least_change_taken_as_resolved": "0.65 eV"}, "hole barrier": {"bar": "missed, with an error in a change of substrate of 0.80 eV, against a bar of 0.40 and 1.71 for predicting no change", "least_change_taken_as_resolved": "0.8 eV"}}, "failed": {"a barrier's change between two metals on one substrate": "an error of 0.44 eV, against a bar of 0.40 and 0.38 for predicting no change", "work of separation": "an error in a change of 1.04 J/m², against a bar of 0.45 and 0.54 for predicting no change"}}, "known_limit": "Against measurements of liquid metals on crystals with a gap, this method's works of separation did worse than predicting no change. They are those of ideal, clean faces, and can be many times the measured ones, above all on diamond, SiC and nitrides.", "warnings": ["Nothing tests how far the two crystals would react in time, or whether this interface could be grown. Other faces, endings or oxygen contents can give very different values."], "caution": "Some of these results are doubtful; see the notes after them.", "substrate": {"formula": "LaAlO3", "space_group": "R-3c", "lattice_lengths_A": [5.35, 5.35, 13.066], "face": "(10-14)", "cells_in_the_ending": 1, "outer_planes_before_relaxing": "O₂, La₂Al₂O₂ at 1.4 Å, O₄ at 2.7 Å (the cut goes through a plane of O₄, and leaves it partly filled, with O₂)", "on_the_relaxed_bare_face": "each element's outermost atom lies at a depth of 0.0 Å for O, 0.9 Å for La and 1.1 Å for Al", "hse06_gap_eV": 5.24, "r2scan_rvv10_gap_without_spin_orbit_coupling_eV": 4.34, "spin_orbit_coupling_included": true, "bare_ionisation_energy_eV": 7.46, "bare_electron_affinity_eV": 2.22}, "film": {"formula": "ThNi2", "space_group": "P6/mmm", "lattice_lengths_A": [4.066, 4.066, 3.759], "face": "(10-11)", "cells_in_the_ending": 1, "outer_planes_before_relaxing": "Ni, Th at 0.4 Å, Ni at 0.9 Å, Ni at 2.6 Å", "on_the_relaxed_bare_face": "each element's outermost atom lies at a depth of 0.0 Å for Th and 0.6 Å for Ni", "note": "The lattice lengths are the unstrained crystal's, and the bare levels the strained film's.", "bare_work_function_eV": 3.02}, "fit": "4 cells of ThNi₂(10-11) on 2 of LaAlO₃(10-14), with [11-2-3] along [1-210], in 80.9 Å² and 200 atoms; the film is strained by +0.4% and −3.9% in the plane and +2.8% along its normal", "values": {"electron_barrier_eV": 1.03, "hole_barrier_eV": 4.21, "work_of_separation_J_per_m2": 1.86, "shortest_distance_across_A": 2.14, "interface_dipole_eV": -0.23}, "standard_errors": {}, "definitions": {"electron_barrier_eV": "The substrate's conduction edge less the Fermi level.", "hole_barrier_eV": "The Fermi level less the substrate's valence edge.", "work_of_separation_J_per_m2": "The energy to part the interface into two relaxed slabs, with the film still strained.", "shortest_distance_across_A": "The shortest distance between an atom of the substrate and one of the film.", "interface_dipole_eV": "How far joining raises the film's levels against the substrate's, from where a common vacuum level puts them."}, "search": ["the learned potential PET-MAD, with D3's dispersion, relaxed 64 placings of 3 pairs of endings, and has a work of separation of 2.06 J/m² for this one", "LaAlO₃ ends, before relaxing and in one cell of its face, in O₂, La₂Al₂O₂ at 1.4 Å, O₄ at 2.7 Å (the cut goes through a plane of O₄, and leaves it partly filled, with O₂)", "ThNi₂ ends, before relaxing and in one cell of its face, in Ni, Th at 0.4 Å, Ni at 0.9 Å, Ni at 2.6 Å"], "other_endings": ["in the same DFT with LaAlO₃ ending in another arrangement of the same planes, which ranks 0.07 J/m² behind: electron barrier 1.00 eV, hole barrier 4.24 eV, dipole −0.39 eV and work of separation 1.74 J/m², with a bare ionisation energy of 7.66 eV for LaAlO₃ and Ni–O nearest across (its joined cell's furthest atom, of Ni, moved 2.35 Å; less sure, for a rearranged joined cell and a rearranged bare slab)", "in the same DFT with LaAlO₃ ending in O₂, La₂Al₂O₂ at 1.3 Å, O₄ at 2.6 Å (the cut goes through a plane of O₄, and leaves it partly filled, with O₂), which ranks 0.26 J/m² behind: electron barrier 1.09 eV, hole barrier 4.16 eV, dipole −0.37 eV and work of separation 1.44 J/m², with a bare ionisation energy of 7.55 eV for LaAlO₃ and Ni–O nearest across (its joined cell's furthest atom, of Ni, moved 1.48 Å; less sure, for a rearranged joined cell and a rearranged bare slab)"], "bonding": "shortest distance across 2.14 Å (Ni–O, the film's atom first); contacts within 1.17 times their covalent radii and 0.7 Å of both atoms' shortest: Ni–O 1.2 per nm² at 2.14 Å, Th–O 13.6 per nm² at 2.38–3.01 Å, Ni–La 7.4 per nm² at 2.97–3.76 Å, Th–Al 1.2 per nm² at 3.16 Å", "structure": {"cell_A": [[5.35, 0.0, 0.0], [0.0, 15.117, 0.0], [0.0, 0.0, 44.8]], "symbols": "O O La La Al Al O O O O O O La La Al Al O O O O O O La La Al Al O O O O O O La La Al Al O O O O O O La La Al Al O O O O O O La La Al Al O O O O O O La La Al Al O O O O O O La La Al Al O O O O O O La La Al Al O O O O O O La La Al Al O O O O O O La La Al Al O O O O O O La La Al Al O O O O O O La La Al Al O O O O O O La La Al Al O O O O Ni Th Ni Ni Th Ni Ni Th Ni Ni Th Ni Ni Th Ni Ni Th Ni Ni Th Ni Ni Th Ni Ni Th Ni Ni Th Ni Ni Th Ni Ni Th Ni Ni Th Ni Ni Th Ni Ni Th Ni Ni Th Ni Ni Th Ni Ni Th Ni Ni Th Ni Ni Th Ni", "substrate_atoms": 140, "positions_from_the_learned_potential_A": [[4.33, 3.74, 7.24], [4.32, 15.1, 7.29], [5.27, 5.64, 8.21], [5.29, 1.87, 8.24], [2.84, 3.74, 8.33], [2.82, 7.55, 8.35], [2.6, 5.64, 8.21], [2.48, 1.87, 8.15], [1.25, 7.49, 9.43], [3.93, 3.67, 9.76], [1.31, 3.79, 9.51], [3.87, 0.05, 9.82], [2.65, 1.88, 10.99], [2.65, 5.63, 10.95], [0.01, 7.54, 10.95], [5.34, 3.75, 10.95], [0.13, 1.86, 10.97], [5.26, 5.65, 10.93], [4.01, 3.67, 12.3], [1.43, 7.44, 12.19], [4.12, 0.06, 12.41], [1.33, 3.85, 12.29], [5.35, 5.65, 13.62], [5.35, 1.87, 13.62], [2.67, 3.76, 13.62], [2.67, 7.54, 13.62], [2.83, 5.65, 13.62], [2.52, 1.87, 13.62], [1.26, 7.43, 14.88], [4.09, 3.65, 14.88], [1.41, 3.87, 15.03], [3.94, 0.09, 15.03], [2.67, 1.88, 16.29], [2.67, 5.65, 16.29], [5.35, 7.54, 16.29], [5.35, 3.76, 16.29], [0.15, 1.88, 16.29], [5.2, 5.65, 16.29], [3.94, 3.66, 17.55], [1.41, 7.44, 17.55], [4.09, 0.1, 17.7], [1.26, 3.87, 17.7], [5.35, 5.66, 18.96], [5.35, 1.88, 18.96], [2.67, 3.77, 18.96], [2.67, 7.55, 18.96], [2.83, 5.66, 18.96], [2.52, 1.88, 18.96], [1.31, 7.47, 20.28], [4.06, 3.67, 20.26], [1.41, 3.83, 20.39], [3.96, 0.08, 20.37], [2.66, 1.87, 21.58], [2.67, 5.69, 21.59], [5.33, 15.1, 21.66], [5.34, 3.77, 21.64], [0.09, 1.88, 21.7], [5.25, 5.65, 21.6], [3.93, 3.74, 22.92], [1.32, 7.45, 22.97], [3.99, 0.02, 23.02], [1.24, 3.85, 23.08], [5.32, 5.69, 24.25], [5.31, 1.87, 24.32], [2.66, 3.78, 24.24], [2.64, 15.11, 24.33], [2.67, 5.67, 24.39], [2.52, 1.9, 24.33], [3.9, 3.73, 25.63], [3.93, 0.11, 25.68], [4.33, 11.3, 7.24], [4.32, 7.54, 7.29], [5.27, 13.2, 8.21], [5.29, 9.43, 8.24], [2.84, 11.3, 8.33], [2.82, 15.11, 8.35], [2.6, 13.19, 8.21], [2.48, 9.43, 8.15], [1.25, 15.05, 9.43], [3.93, 11.23, 9.76], [1.31, 11.35, 9.51], [3.87, 7.61, 9.82], [2.65, 9.44, 10.99], [2.65, 13.18, 10.95], [0.01, 15.09, 10.95], [5.34, 11.31, 10.95], [0.13, 9.42, 10.97], [5.26, 13.2, 10.93], [4.01, 11.23, 12.3], [1.43, 15.0, 12.19], [4.12, 7.62, 12.41], [1.33, 11.41, 12.29], [5.35, 13.21, 13.62], [5.35, 9.43, 13.62], [2.67, 11.32, 13.62], [2.67, 15.1, 13.62], [2.83, 13.21, 13.62], [2.52, 9.43, 13.62], [1.26, 14.99, 14.88], [4.09, 11.21, 14.88], [1.41, 11.43, 15.03], [3.94, 7.65, 15.03], [2.67, 9.43, 16.29], [2.67, 13.21, 16.29], [5.35, 15.1, 16.29], [5.35, 11.32, 16.29], [0.15, 9.43, 16.29], [5.2, 13.21, 16.29], [3.94, 11.22, 17.55], [1.41, 15.0, 17.55], [4.09, 7.65, 17.7], [1.26, 11.43, 17.7], [5.35, 13.22, 18.96], [5.35, 9.44, 18.96], [2.67, 11.33, 18.96], [2.67, 15.11, 18.96], [2.83, 13.22, 18.96], [2.52, 9.44, 18.96], [1.31, 15.05, 20.3], [4.09, 11.24, 20.23], [1.43, 11.41, 20.42], [3.97, 7.64, 20.34], [2.69, 9.46, 21.58], [2.67, 13.24, 21.63], [5.34, 7.54, 21.62], [5.34, 11.37, 21.64], [0.1, 9.45, 21.67], [5.26, 13.23, 21.62], [3.91, 11.34, 22.86], [1.31, 15.02, 23.05], [4.02, 7.56, 22.96], [1.22, 11.45, 23.16], [0.01, 13.2, 24.42], [0.04, 9.43, 24.17], [2.71, 11.29, 24.32], [2.67, 7.63, 24.29], [2.69, 13.21, 24.47], [2.57, 9.45, 24.12], [4.11, 11.24, 25.5], [4.0, 7.61, 25.6], [3.41, 4.85, 37.56], [0.97, 6.05, 37.56], [3.8, 7.13, 37.11], [1.39, 4.14, 35.55], [4.07, 5.21, 34.88], [1.41, 6.28, 34.53], [2.83, 6.96, 32.79], [1.54, 4.27, 32.34], [4.25, 5.35, 31.89], [0.6, 5.79, 30.27], [3.01, 7.1, 29.94], [1.48, 4.12, 28.69], [5.18, 5.82, 28.07], [2.73, 1.93, 26.94], [0.54, 7.44, 26.44], [2.07, 8.63, 37.56], [4.98, 9.83, 37.56], [2.46, 10.91, 37.11], [0.06, 7.92, 35.55], [2.73, 8.99, 34.88], [0.07, 10.06, 34.53], [1.49, 10.74, 32.79], [0.2, 8.05, 32.34], [2.92, 9.13, 31.89], [4.43, 9.69, 30.18], [1.61, 10.83, 29.76], [0.32, 7.89, 29.18], [1.9, 8.75, 27.71], [2.76, 5.78, 26.83], [1.43, 10.89, 26.85], [0.73, 12.41, 37.56], [3.64, 13.61, 37.56], [1.12, 14.69, 37.11], [4.07, 11.69, 35.55], [1.39, 12.77, 34.88], [4.08, 13.84, 34.53], [0.15, 14.52, 32.79], [4.21, 11.83, 32.34], [1.58, 12.91, 31.89], [2.99, 13.59, 30.12], [0.45, 14.65, 29.66], [4.35, 11.88, 29.28], [0.35, 12.82, 27.56], [4.22, 9.66, 27.29], [0.63, 0.02, 26.63], [4.74, 1.07, 37.56], [2.31, 2.27, 37.56], [5.14, 3.35, 37.11], [2.73, 0.36, 35.55], [0.06, 1.43, 34.88], [2.75, 2.5, 34.53], [4.17, 3.19, 32.79], [2.88, 0.49, 32.34], [0.24, 1.57, 31.89], [1.68, 2.19, 30.09], [4.21, 3.47, 29.85], [3.36, 0.66, 29.27], [0.11, 1.96, 28.15], [3.02, 13.38, 27.06], [0.3, 3.89, 26.66]], "relaxed_positions_A": [[4.33, 3.74, 7.24], [4.32, 15.1, 7.29], [5.27, 5.64, 8.21], [5.29, 1.87, 8.24], [2.84, 3.74, 8.33], [2.82, 7.55, 8.35], [2.6, 5.64, 8.21], [2.48, 1.87, 8.15], [1.25, 7.49, 9.43], [3.93, 3.67, 9.76], [1.31, 3.79, 9.51], [3.87, 0.05, 9.82], [2.65, 1.88, 10.99], [2.65, 5.63, 10.95], [0.01, 7.54, 10.95], [5.34, 3.75, 10.95], [0.13, 1.86, 10.97], [5.26, 5.65, 10.93], [4.01, 3.67, 12.3], [1.43, 7.44, 12.19], [4.12, 0.06, 12.41], [1.33, 3.85, 12.29], [5.35, 5.65, 13.62], [5.35, 1.87, 13.62], [2.67, 3.76, 13.62], [2.67, 7.54, 13.62], [2.83, 5.65, 13.62], [2.52, 1.87, 13.62], [1.26, 7.43, 14.88], [4.09, 3.65, 14.88], [1.41, 3.87, 15.03], [3.94, 0.09, 15.03], [2.67, 1.88, 16.29], [2.67, 5.65, 16.29], [5.35, 7.54, 16.29], [5.35, 3.76, 16.29], [0.15, 1.88, 16.29], [5.2, 5.65, 16.29], [3.94, 3.66, 17.55], [1.41, 7.44, 17.55], [4.09, 0.1, 17.7], [1.26, 3.87, 17.7], [5.35, 5.66, 18.96], [5.35, 1.88, 18.96], [2.67, 3.77, 18.96], [2.67, 7.55, 18.96], [2.83, 5.66, 18.96], [2.52, 1.88, 18.96], [1.3, 7.47, 20.25], [4.08, 3.66, 20.22], [1.41, 3.85, 20.38], [3.96, 0.1, 20.35], [2.66, 1.88, 21.63], [2.67, 5.67, 21.64], [5.33, 15.1, 21.66], [5.34, 3.77, 21.64], [0.11, 1.88, 21.68], [5.23, 5.66, 21.58], [3.9, 3.73, 22.88], [1.34, 7.44, 22.96], [4.0, 0.01, 23.0], [1.24, 3.88, 23.06], [5.36, 5.66, 24.32], [5.33, 1.9, 24.39], [2.64, 3.79, 24.27], [2.68, 15.11, 24.29], [2.73, 5.7, 24.35], [2.54, 1.89, 24.3], [3.95, 3.73, 25.6], [3.93, 0.09, 25.68], [4.33, 11.3, 7.24], [4.32, 7.54, 7.29], [5.27, 13.2, 8.21], [5.29, 9.43, 8.24], [2.84, 11.3, 8.33], [2.82, 15.11, 8.35], [2.6, 13.19, 8.21], [2.48, 9.43, 8.15], [1.25, 15.05, 9.43], [3.93, 11.23, 9.76], [1.31, 11.35, 9.51], [3.87, 7.61, 9.82], [2.65, 9.44, 10.99], [2.65, 13.18, 10.95], [0.01, 15.09, 10.95], [5.34, 11.31, 10.95], [0.13, 9.42, 10.97], [5.26, 13.2, 10.93], [4.01, 11.23, 12.3], [1.43, 15.0, 12.19], [4.12, 7.62, 12.41], [1.33, 11.41, 12.29], [5.35, 13.21, 13.62], [5.35, 9.43, 13.62], [2.67, 11.32, 13.62], [2.67, 15.1, 13.62], [2.83, 13.21, 13.62], [2.52, 9.43, 13.62], [1.26, 14.99, 14.88], [4.09, 11.21, 14.88], [1.41, 11.43, 15.03], [3.94, 7.65, 15.03], [2.67, 9.43, 16.29], [2.67, 13.21, 16.29], [5.35, 15.1, 16.29], [5.35, 11.32, 16.29], [0.15, 9.43, 16.29], [5.2, 13.21, 16.29], [3.94, 11.22, 17.55], [1.41, 15.0, 17.55], [4.09, 7.65, 17.7], [1.26, 11.43, 17.7], [5.35, 13.22, 18.96], [5.35, 9.44, 18.96], [2.67, 11.33, 18.96], [2.67, 15.11, 18.96], [2.83, 13.22, 18.96], [2.52, 9.44, 18.96], [1.29, 15.04, 20.27], [4.11, 11.23, 20.2], [1.44, 11.42, 20.41], [3.97, 7.66, 20.33], [2.69, 9.45, 21.59], [2.67, 13.25, 21.65], [5.34, 7.54, 21.62], [5.34, 11.37, 21.64], [0.13, 9.46, 21.66], [5.24, 13.23, 21.58], [3.89, 11.33, 22.82], [1.33, 15.0, 23.02], [4.02, 7.6, 22.94], [1.21, 11.47, 23.15], [0.03, 13.21, 24.45], [0.07, 9.41, 24.2], [2.73, 11.3, 24.28], [2.72, 7.63, 24.27], [2.7, 13.21, 24.46], [2.54, 9.45, 24.11], [4.12, 11.22, 25.48], [4.01, 7.69, 25.61], [3.3, 4.87, 37.67], [0.86, 6.07, 37.67], [3.69, 7.15, 37.22], [1.29, 4.16, 35.66], [3.96, 5.23, 34.98], [1.3, 6.3, 34.64], [2.72, 6.99, 32.9], [1.43, 4.29, 32.45], [4.14, 5.37, 32.0], [0.49, 5.8, 30.34], [2.91, 7.1, 29.99], [1.52, 4.1, 28.93], [5.17, 5.67, 28.1], [2.73, 1.99, 26.92], [0.55, 7.37, 26.57], [1.96, 8.65, 37.67], [4.87, 9.85, 37.67], [2.35, 10.93, 37.22], [-0.05, 7.94, 35.66], [2.62, 9.01, 34.98], [-0.04, 10.08, 34.64], [1.38, 10.76, 32.9], [0.09, 8.07, 32.45], [2.81, 9.15, 32.0], [4.32, 9.68, 30.23], [1.51, 10.82, 29.84], [0.14, 7.84, 29.16], [1.83, 8.78, 27.81], [2.79, 5.78, 26.83], [1.43, 10.92, 26.89], [0.62, 12.43, 37.67], [3.54, 13.63, 37.67], [1.01, 14.71, 37.22], [3.96, 11.72, 35.66], [1.28, 12.79, 34.98], [3.97, 13.86, 34.64], [0.05, 14.54, 32.9], [4.1, 11.85, 32.45], [1.47, 12.93, 32.0], [2.88, 13.65, 30.21], [0.34, 14.69, 29.72], [4.21, 11.92, 29.4], [0.28, 12.75, 27.69], [4.16, 9.7, 27.3], [0.68, -0.03, 26.69], [4.63, 1.09, 37.67], [2.2, 2.29, 37.67], [5.03, 3.37, 37.22], [2.62, 0.38, 35.66], [-0.05, 1.45, 34.98], [2.64, 2.52, 34.64], [4.06, 3.21, 32.9], [2.77, 0.51, 32.45], [0.13, 1.59, 32.0], [1.6, 2.13, 30.21], [4.18, 3.43, 29.93], [3.28, 0.68, 29.29], [0.1, 2.0, 28.14], [2.94, 13.47, 27.08], [0.68, 3.9, 26.62]], "largest_force_eV_per_A": 0.064}, "notes_on_the_results": {"warnings": ["LaAlO₃'s bare levels, and so the dipole, are those of its partly filled plane, and may be far from a real surface's. So may the line-up, where the crystals hardly bond.", "The joined cell has rearranged, moving an atom of Ni in ThNi₂ by 2.7 Å, and another search could end elsewhere.", "Alone, the slab of ThNi₂ has rearranged, moving an atom of Ni by 2.1 Å. Its bare levels are that slab's, and the work is measured against it."]}, "run_times": ["structure search with the learned potential PET-MAD and D3 (200 atoms): 832 s on 16 vCPUs (AMD EPYC).", "r²SCAN+rVV10 potentials and edges of a bulk crystal in our DFT code (10 atoms): 9 s on 16 vCPUs (Intel Xeon).", "HSE06 band edges of a bulk crystal in our DFT code (10 atoms): 6 s on 16 vCPUs (AMD EPYC).", "r²SCAN+rVV10 relaxation of a slab in our DFT code, 7 runs (60 to 200 atoms): 122 to 3,538 s each on 16 vCPUs (AMD EPYC, Intel Xeon).", "r²SCAN+rVV10 single point of a slab in our DFT code, 7 runs (60 to 200 atoms): 112 to 675 s each on 16 vCPUs (Intel Xeon)."]}